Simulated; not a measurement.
{"property": "nucleation of a metal on a surface: a small cluster, flat against heaped", "metal": "Sn", "atoms": 6, "substrate": "monolayer MoSe₂", "series": ["Sn clusters on monolayer MoSe₂, by the number of atoms", "Clusters of 6 atoms on monolayer MoSe₂, by the metal", "Clusters of 6 Sn atoms, by the substrate"], "slab": "It's one free-standing layer. Its cell has 48 atoms.", "method": "Plane-wave PAW DFT in our DFT code, with a dipole correction, a 2×2 k-mesh and 0.03 eV of Gaussian smearing, from which the energies are extrapolated to none. r²SCAN+rVV10 (cutoff 450 eV) chose the structures. PBEsol (420 eV) and rev-vdW-DF2 (420 eV) relaxed those again wherever they give a value, with no wider search. Each of these has its own lattice constant. HSE06+D3(BJ) (420 eV) gives single points on r²SCAN+rVV10's structures. In our DFT code each final energy had a search for lower electronic states with collinear spins, which doesn't try every magnetic order. There is no spin–orbit, zero-point or thermal term, and no vibrations were calculated. The free atom is in each method's lowest state, which needn't be the real atom's.", "search": "The learned potentials PET-MAD-S v1.6.0 and PET-OMat-S v1.0.0 (with D3) and a third one relaxed 490 random, grown and altered starts, and any that split or came within 4.3 Å of its periodic image was dropped. r²SCAN+rVV10 at 450 eV on a 1×1 k-mesh shifted off Γ began to relax 21 of their low structures, and went on with 11, of which 5 had the full settings. A potential also chose some of the relaxations' steps, but every structure here ends on DFT's own forces (at most 0.06 eV/Å, or 0.08 in the other relaxed methods).", "definitions": "A cluster is heaped if an atom sits on top of others, or stands over 1.2 Å above one and clearly further from the slab, so an upright one counts. Any other is called flat, and can be tilted, puckered or even three-dimensional. Either may be a saddle. One under which a bond of the slab has parted counts apart, as reacted. Reactions, alloying and defects weren't searched for. But for their difference, the energies are of the lower of flat and heaped, and a positive binding is a gain.", "known_errors": "This method missed our own marks against measurements. In r²SCAN+rVV10, dimers' binding on metals had a median error of 47% (0.09 eV; always guessing the measured median gives 34%), too strong in 6 of 14, with the right sign in 10 of 11 changes over 0.1 eV. Lone atoms' binding, nearly all on metals, had a median error of 26% (0.53 eV; always guessing the measured median gives 15%), too strong in 21 of 26, with the right sign in 48 of 62 changes over 0.1 eV. Whether the flat cluster of six is the lower gave the observed wetting in 50 of 59 pairs, and wrongly said 'wets' in 9 and 'does not wet' in 0, while guessing that metals alone are wetted gets 50. No nitride, silica or passivated face was among these. A search of twice the effort from another seed, on 25 random pairs of this sort, ended over 0.1 eV lower for 8 of 129 structures and as much higher for 1 (by at most 1.2 eV, or 11% of that one's binding against free atoms). It found 6 forms that the first hadn't, and missed 3. With a denser mesh (and a metal one layer thicker) or a wider sheet, the binding per atom of 12 clusters of four against free atoms moved by at most 0.09 eV (2%). Heaped less flat moved by at most 0.11 eV (10% of its mean size), but for one case whose new search missed the lowest heap, by 2.0 eV.", "doubts": ["Some of these results are doubtful; see the notes after them."], "energies_eV": {"heaped less flat, for the whole cluster (positive if flat is lower)": {"r²SCAN+rVV10": -1.3, "PBEsol": -1.5, "rev-vdW-DF2": -1.25, "HSE06+D3(BJ)": -0.85}, "binding per atom, against lone adatoms": {"r²SCAN+rVV10": 1.68, "PBEsol": 1.85, "rev-vdW-DF2": 1.66, "HSE06+D3(BJ)": 1.55}, "binding of the last atom, against a lone adatom": {"r²SCAN+rVV10": 2.39, "PBEsol": 2.6, "rev-vdW-DF2": 2.29}, "binding per atom, against free atoms": {"r²SCAN+rVV10": 2.79, "PBEsol": 2.97, "rev-vdW-DF2": 2.77, "HSE06+D3(BJ)": 2.87}, "binding against two clusters, of 4 and 2 atoms": {"r²SCAN+rVV10": 2.88, "PBEsol": 3.05, "rev-vdW-DF2": 2.58, "HSE06+D3(BJ)": 2.25}, "binding against two clusters, of 3 and 3 atoms": {"r²SCAN+rVV10": 3.18, "PBEsol": 3.27, "rev-vdW-DF2": 2.95}}, "agreement_on_the_sign": {"heaped less flat, for the whole cluster (positive if flat is lower)": "all 4 methods agree", "binding per atom, against lone adatoms": "all 4 methods agree"}, "structures_in_r²SCAN+rVV10": {"surface_cell_ang": [[13.22, 0.0], [6.61, 11.44]], "flat": {"shape": "planar", "raised_atoms": 0, "distances_between_neighbours_ang": [2.82, 2.82, 2.82, 2.82, 2.82, 2.82, 3.11, 3.11, 3.11], "each_atom's_nearest_in_the_slab_ang": ["Se 3.31", "Se 3.30", "Se 3.25", "Se 3.44", "Se 3.33", "Se 3.32"], "heights_over_the_clean_slab's_highest_atom_but_H_ang": [3.3, 3.28, 3.23, 3.37, 3.28, 3.27], "largest_move_of_a_slab_atom_but_H_ang": 0.01, "bader_charge_e": 0.4, "atoms'_Hirshfeld_moments_muB": [0.1, 0.1, 0.2, 0.3, 0.3, 0.3], "moment_of_the_cell_muB": 2.0, "highest_filled_and_lowest_empty_level_on_the_mesh_from_the_vacuum_eV": [-4.55, -4.13], "binding_within_the_cluster_lifted_off_and_frozen_eV": 14.22, "binding_of_that_frozen_cluster_to_the_slab_eV": 1.24, "distance_to_its_periodic_image_ang": 7.6, "atoms_from_its_middle_ang": ["Sn 0.03 1.80 0.01", "Sn 1.54 -0.92 -0.01", "Sn -1.57 -0.87 -0.06", "Sn 2.83 1.58 0.08", "Sn -2.79 1.67 0.00", "Sn -0.05 -3.25 -0.01"], "nearest_slab_atoms_ang": ["Se -1.55 -0.89 -3.31", "Se 1.76 -0.89 -3.30", "Se 0.10 1.99 -3.30", "Se 0.10 -3.75 -3.30", "Se -3.21 1.98 -3.30", "Se 3.41 1.98 -3.29"]}, "heaped": {"shape": "three-dimensional", "raised_atoms": 3, "distances_between_neighbours_ang": [2.87, 2.88, 2.89, 2.9, 2.91, 2.91, 2.91, 2.92, 3.21, 3.3, 3.31, 3.41, 3.43], "each_atom's_nearest_in_the_slab_ang": ["Se 3.57", "Se 3.53", "Se 5.96", "Se 5.62", "Se 3.43", "Se 5.78"], "heights_over_the_clean_slab's_highest_atom_but_H_ang": [3.27, 3.39, 5.82, 5.52, 3.3, 5.72], "largest_move_of_a_slab_atom_but_H_ang": 0.02, "bader_charge_e": 0.14, "atoms'_Hirshfeld_moments_muB": [0.0, 0.0, 0.0, 0.0, 0.0, 0.0], "moment_of_the_cell_muB": 0.0, "highest_filled_and_lowest_empty_level_on_the_mesh_from_the_vacuum_eV": [-5.21, -3.82], "binding_within_the_cluster_lifted_off_and_frozen_eV": 16.05, "binding_of_that_frozen_cluster_to_the_slab_eV": 0.71, "distance_to_its_periodic_image_ang": 9.3, "atoms_from_its_middle_ang": ["Sn -0.91 1.75 -1.23", "Sn 2.07 0.30 -1.11", "Sn 0.83 -1.78 1.31", "Sn -2.08 -0.23 1.02", "Sn -0.43 -1.12 -1.20", "Sn 0.52 1.08 1.22"], "nearest_slab_atoms_ang": ["Se -0.40 -2.02 -4.51", "Se 1.26 0.86 -4.51", "Se -2.05 0.85 -4.50", "Se -0.39 3.72 -4.50"]}}, "states_in_HSE06+D3(BJ)": {"flat": {"moment_of_the_cell_muB": 2.0, "highest_filled_and_lowest_empty_level_on_the_mesh_from_the_vacuum_eV": [-4.54, -3.95]}, "heaped": {"moment_of_the_cell_muB": 0.0, "highest_filled_and_lowest_empty_level_on_the_mesh_from_the_vacuum_eV": [-5.35, -3.65]}, "clean slab": {"band_edges_from_the_vacuum_on_a_3x3_mesh_through_Gamma_eV": [-5.72, -3.81]}, "D3's_part_of_heaped_less_flat_which_can_jump_with_coordination_eV": 0.91}, "lone_adatom": {"binding_against_the_free_atom_eV": {"r²SCAN+rVV10": 1.12, "PBEsol": 1.13, "rev-vdW-DF2": 1.12, "HSE06+D3(BJ)": 1.32}, "in_r²SCAN+rVV10": {"each_atom's_nearest_in_the_slab_ang": ["Se 2.65"], "heights_over_the_clean_slab's_highest_atom_but_H_ang": [2.61], "largest_move_of_a_slab_atom_but_H_ang": 0.04, "bader_charge_e": 0.25, "atoms'_Hirshfeld_moments_muB": [1.4], "moment_of_the_cell_muB": 2.0, "highest_filled_and_lowest_empty_level_on_the_mesh_from_the_vacuum_eV": [-4.61, -3.78]}}, "free_atom's_unpaired_electrons": {"r²SCAN+rVV10": 2.0, "PBEsol": 2.0, "rev-vdW-DF2": 2.0, "HSE06+D3(BJ)": 2.0, "r²SCAN+rVV10 in VASP": 2.0}, "clean_slab_in_r²SCAN+rVV10": {"band_edges_from_the_vacuum_on_a_3x3_mesh_through_Gamma_eV": [-5.58, -4.01]}, "other_runs": "Those of the lone adatom, the clean slab and the other references are in this pair's record of two atoms, and each smaller cluster's in its own.", "notes_on_the_results": {"doubts": ["The program questioned the state or energy of the free atom in PBEsol (fractionally_occupied_shell) and the free atom in rev-vdW-DF2 (fractionally_occupied_shell)."]}, "run_times": ["relaxations with a learned potential, and not DFT, 5 runs (54 atoms): 1 to 14 s each on one shared H100.", "search for a cluster's structures on the learned potential PET-MAD-S v1.6.0 (54 atoms): 260 s on 8 vCPUs (AMD EPYC).", "search for a cluster's structures on the learned potential PET-OMat-S v1.0.0 (54 atoms): 173 s on 8 vCPUs (Intel Xeon).", "r²SCAN+rVV10 points of a first look at a cluster, in our DFT code, 5 runs (54 atoms): 11 to 17 s each on one H100.", "r²SCAN+rVV10 points of a first look at a cluster (first steps chosen on PET-MAD-S v1.6.0, corrected to them), in our DFT code, 10 runs (54 atoms): 17 to 35 s each on one H100.", "r²SCAN+rVV10 points of a first look at a cluster (first steps chosen on PET-OMat-S v1.0.0, corrected to them), in our DFT code, 6 runs (54 atoms): 16 to 31 s each on one H100.", "r²SCAN+rVV10 points that relax a cluster, in our DFT code, 2 runs (54 atoms): 12 to 29 s each on one H100.", "r²SCAN+rVV10 points that relax a cluster (first steps chosen on PET-OMat-S v1.0.0, corrected to them), in our DFT code, 2 runs (54 atoms): 22 to 24 s each on one H100.", "r²SCAN+rVV10 points that relax a cluster (first steps chosen on PET-MAD-S v1.6.0, corrected to them), in our DFT code, 6 runs (54 atoms): 20 to 62 s each on one H100.", "r²SCAN+rVV10 points that relax a cluster, with the search for lower states (first steps chosen on PET-OMat-S v1.0.0, corrected to them), in our DFT code, 2 runs (54 atoms): 32 to 39 s each on one H100.", "r²SCAN+rVV10 points that relax a cluster, with the search for lower states (first steps chosen on PET-MAD-S v1.6.0, corrected to them), in our DFT code, 3 runs (54 atoms): 34 to 46 s each on one H100.", "PBEsol points that relax a cluster, with the search for lower states (first steps chosen on PET-MAD-S v1.6.0, corrected to them), in our DFT code, 2 runs (54 atoms): 26 to 43 s each on one H100.", "rev-vdW-DF2 points that relax a cluster, with the search for lower states (first steps chosen on PET-MAD-S v1.6.0, corrected to them), in our DFT code, 2 runs (54 atoms): 23 to 30 s each on one H100.", "HSE06+D3(BJ) single point of a cluster on its slab, with the search for lower states, in our DFT code, 2 runs (54 atoms): 44 to 99 s each on one H100.", "r²SCAN+rVV10 single points of a cluster lifted off its slab, with the search for lower states, in our DFT code, 2 runs (6 atoms): 11 to 12 s each on one H100."]}